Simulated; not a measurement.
{"series": "Local modes of P_Ga(+1) across hosts", "what_changes": "the host", "about": "These values are gathered from the members' own records, and the series may have further members that aren't given here. A pair of members is compared in the methods that have both. The methods disagree on it if two put it in opposite orders, each by more than any stated margin, and it's otherwise too close to tell if one is within that margin. Signs are counted likewise. A percentage is null where the mean size is within the margin. Agreement between methods doesn't show that they're right.", "quantities": [{"quantity": "the harmonic wavenumber of the highest local vibrational mode of the defect's light atoms and their neighbours, in cm⁻¹", "methods_and_checks": ["Plane-wave PAW DFT in VASP, by finite displacements, in cells of 64 to 224 sites. Each method relaxes the defect itself, on one fixed lattice. A mode counts as local only outside the host's phonon bands, so a defect with none may still vibrate faster than one whose mode lies in a gap between them. Another method's value is for the mode that is highest in r²SCAN, though it may not be that method's own highest. It's r²SCAN's value times their ratio, which may be from a smaller cell or fewer k-points. A small v is a vacancy. For modes of heavier atoms, r²SCAN passed a check against 45 measured lines in semiconductors, with none in an oxide. It found no mode for one. Its harmonic values of the rest were 2.0% off on average and 9% at worst, and its changes between defects in one host were 8% off, with the right sign in 269 of the 270 that were over 3%. HSE06 was about 2% off, and PBEsol and RPBE 3 to 4% too low."], "members": [{"member": "zinc-blende GaAs", "note": "In r²SCAN it lies 5% above the host's phonon bands, but so near them that the longest longitudinal optical waves, which the cell lacks, may reach it. The light atom with the largest share is P (64%), which is nearest to As at 2.45 Å and As at 2.46 Å.", "r²SCAN": 299.0, "HSE06": 308.0, "PBEsol": 302.0, "RPBE": 292.0}, {"member": "zinc-blende GaP", "note": "In r²SCAN it lies in the gap between the host's phonon bands, from 255 to 329 cm⁻¹. It's mostly a motion of the atoms about the light ones.", "r²SCAN": 291.0, "HSE06": 302.0, "PBEsol": 284.0, "RPBE": 296.0}], "agreement": {"margin": 10.0, "all methods": {"on_each_member's_sign": {"agree": 2, "disagree": 0}, "on_each_pair's_order": {"agree": 0, "disagree": 0, "too_close_to_tell": 1}}, "HSE06 against r²SCAN": {"on_each_member's_sign": {"agree": 2, "disagree": 0}, "on_each_pair's_order": {"agree": 0, "disagree": 0, "too_close_to_tell": 1}, "mean_difference": 10.0, "mean_absolute_difference_as_percent_of_the_mean_size": 3.4, "mean_absolute_difference_in_changes_between_members_as_percent_of_their_mean_size": null}, "PBEsol against r²SCAN": {"on_each_member's_sign": {"agree": 2, "disagree": 0}, "on_each_pair's_order": {"agree": 0, "disagree": 0, "too_close_to_tell": 1}, "mean_difference": -2.0, "mean_absolute_difference_as_percent_of_the_mean_size": 1.7, "mean_absolute_difference_in_changes_between_members_as_percent_of_their_mean_size": null}, "RPBE against r²SCAN": {"on_each_member's_sign": {"agree": 2, "disagree": 0}, "on_each_pair's_order": {"agree": 0, "disagree": 0, "too_close_to_tell": 1}, "mean_difference": -1.0, "mean_absolute_difference_as_percent_of_the_mean_size": 2.0, "mean_absolute_difference_in_changes_between_members_as_percent_of_their_mean_size": null}}}]}